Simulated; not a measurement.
{"material": "P2₁/c LaVO₄(011) on C2/c MgGeO₃(110)", "family": "junctions of semiconductors and insulators", "design": {"substrate": "MgGeO3", "film": "LaVO4", "fit": 1}, "method": "One abrupt interface between two stoichiometric slabs in vacuum, at 0 K, with the film strained to the substrate. Indices are on the axes of each space group's standard setting. Each crystal was relaxed beforehand in r²SCAN+rVV10 in VASP. The learned potential PET-MAD ranked its faces and endings, and with D3 chose the arrangement, and but for magnetic metals and some other magnets set the film's thinning and inner displacements and each slab's far face, which DFT holds as they are. r²SCAN+rVV10 in our DFT code (PAW, 480 eV, dipole correction) relaxed up to 6 Å on each side of the interface, and the same atoms of each slab alone, for up to three pairs of endings. The values are those of the pair with the highest work of separation less the cost of its two cuts, which is the potential's less what the bare slabs gain in DFT. Band edges are those of the unstrained bulk crystals in HSE06, plus any spin–orbit shift from r²SCAN in VASP, lined up by the atoms' potentials in each slab's middle, and followed to the interface along any field there.", "check_against_measurements": {"summary": "The valence offsets were compared with published measurements on 103 pairs, whatever face was measured, and the conduction offsets on 40, many of them derived from measured gaps. They were 0.91 and 0.93 eV off (root mean square). Half of the valence offsets were within 0.38 eV, but 19 missed by over 1 eV, and the worst by 3.9 eV. Sorted afterwards, those with a face that is said to be made neutral by a partly filled plane, or with a warning of a field, did no better than predicting no change, and those with a gap of over 6 eV were about 1.2 eV off. The work and the dipole are unchecked. About a fifth of the library was added after this comparison: most of its magnets, ordered alloys and semimetals, every crystal of over 24 atoms, and those with Pr, Nd or a noble gas.", "properties": {"valence offset": {"bar": "missed, with a mean error in a change of 0.92 eV, against a bar of 0.35 and 1.76 for predicting no change", "least_change_taken_as_resolved": "0.95 eV"}, "conduction offset": {"bar": "missed, with a mean error in a change of 0.70 eV, against a bar of 0.35 and 1.42 for predicting no change", "least_change_taken_as_resolved": "0.95 eV"}}}, "warnings": ["Nothing tests how far the two crystals would react in time, or whether this interface could be grown. Other faces, endings or oxygen contents can give very different values."], "substrate": {"formula": "MgGeO3", "space_group": "C2/c", "lattice_lengths_A": [9.559, 8.865, 5.145], "face": "(110)", "cells_in_the_ending": 1, "outer_planes_before_relaxing": "O, MgO at 0.6 Å, GeO at 1.2 Å, MgO at 1.6 Å", "on_the_relaxed_bare_face": "each element's outermost atom lies at a depth of 0.0 Å for O, 0.7 Å for Mg and 1.0 Å for Ge", "hse06_gap_eV": 4.59, "r2scan_rvv10_gap_without_spin_orbit_coupling_eV": 3.4, "spin_orbit_coupling_included": true, "bare_ionisation_energy_eV": 8.17, "bare_electron_affinity_eV": 3.58}, "film": {"formula": "LaVO4", "space_group": "P2_1/c", "lattice_lengths_A": [6.707, 7.258, 8.361], "face": "(011)", "cells_in_the_ending": 1, "outer_planes_before_relaxing": "O, O at 0.7 Å, LaV at 1.1 Å, O₃ at 1.8 Å", "on_the_relaxed_bare_face": "each element's outermost atom lies at a depth of 0.0 Å for O, 1.1 Å for V and 1.2 Å for La", "note": "The lattice lengths are the unstrained crystal's, and the bare levels the strained film's.", "hse06_gap_eV": 5.12, "r2scan_rvv10_gap_without_spin_orbit_coupling_eV": 3.9, "spin_orbit_coupling_included": true, "bare_ionisation_energy_eV": 8.36, "bare_electron_affinity_eV": 3.24}, "fit": "1 cell of LaVO₄(011) on 2 of MgGeO₃(110), with [100] along [1-10], in 66.5 Å² and 216 atoms; the film is strained by +3.4% and −3.4% in the plane and +0.1% along its normal", "values": {"valence_offset_eV": -0.48, "conduction_offset_eV": 0.05, "work_of_separation_J_per_m2": 0.94, "shortest_distance_across_A": 2.0, "interface_dipole_eV": -0.29, "alignment": "between types I and II, as the two conduction edges are nearly level"}, "standard_errors": {}, "definitions": {"valence_offset_eV": "The film's valence edge less the substrate's.", "conduction_offset_eV": "The film's conduction edge less the substrate's.", "work_of_separation_J_per_m2": "The energy to part the interface into two relaxed slabs, with the film still strained.", "shortest_distance_across_A": "The shortest distance between an atom of the substrate and one of the film.", "interface_dipole_eV": "How far joining raises the film's levels against the substrate's, from where a common vacuum level puts them."}, "search": ["the learned potential PET-MAD, with D3's dispersion, relaxed 32 placings, and has a work of separation of 0.96 J/m² for this one", "MgGeO₃ ends, before relaxing and in one cell of its face, in O, MgO at 0.6 Å, GeO at 1.2 Å, MgO at 1.6 Å", "LaVO₄ ends, before relaxing and in one cell of its face, in O, O at 0.7 Å, LaV at 1.1 Å, O₃ at 1.8 Å"], "other_endings": [], "bonding": "shortest distance across 2.00 Å (O–Mg, the film's atom first); contacts within 1.17 times their covalent radii and 0.7 Å of both atoms' shortest: O–Mg 6.0 per nm² at 2.00–2.18 Å, La–O 4.5 per nm² at 2.38–2.75 Å", "structure": {"cell_A": [[-0.867, 6.461, 0.0], [-10.291, 0.0, 0.0], [0.0, 0.0, 53.76]], "symbols": "O Mg O Ge O Mg O O Ge O O Ge O O Mg O Ge O Mg O O Mg O Ge O Mg O O Ge O O Ge O O Mg O Ge O Mg O O Mg O Ge O Mg O O Ge O O Ge O O Mg O Ge O Mg O O Mg O Ge O Mg O O Ge O O Ge O O Mg O Ge O Mg O O Mg O Ge O Mg O O Ge O O Ge O O Mg O Ge O Mg O O Mg O Ge O Mg O O Ge O O Ge O O Mg O Ge O Mg O O O La V O O O O O O La V V La O O O O O O V La O O O O La V O O O O O O La V V La O O O O O O V La O O O O La V O O O O O O La V V La O O O O O O V La O O O O La V O O O O O O La V V La O O O O O O V La O O", "substrate_atoms": 120, "positions_from_the_learned_potential_A": [[-1.58, 6.32, 6.89], [-1.41, 1.53, 7.54], [-2.16, 3.43, 7.52], [-1.49, 4.98, 7.91], [-3.13, 1.02, 8.25], [-3.79, 2.86, 8.67], [-4.91, 4.7, 8.49], [-0.39, 1.97, 9.18], [-4.07, 6.11, 9.27], [-2.38, 5.46, 9.47], [-2.85, 2.82, 10.49], [-1.16, 2.24, 10.68], [-4.78, 6.4, 10.8], [-5.44, 3.66, 11.36], [-1.33, 5.56, 11.43], [-1.26, 0.99, 11.88], [-3.75, 3.4, 11.93], [-3.0, 4.87, 12.34], [-3.02, 0.2, 12.64], [-3.84, 2.1, 13.07], [-5.64, 5.88, 13.39], [-0.45, 1.31, 13.82], [-1.34, 3.11, 14.12], [-5.73, 4.58, 14.55], [-2.2, 0.52, 14.56], [-3.02, 2.4, 14.97], [-4.03, 4.31, 15.11], [-4.7, 1.5, 15.63], [-3.16, 5.74, 15.78], [-1.46, 5.17, 16.02], [-2.01, 2.42, 16.88], [-0.31, 1.85, 17.12], [-3.91, 6.09, 17.28], [-4.58, 3.29, 17.8], [-5.59, 5.2, 17.94], [-0.4, 0.62, 18.35], [-2.88, 3.01, 18.36], [-2.13, 4.49, 18.79], [-3.02, 6.28, 19.09], [-2.97, 1.72, 19.52], [-4.77, 5.5, 19.84], [-4.73, 0.93, 20.27], [-0.49, 2.74, 20.57], [-4.86, 4.18, 20.95], [-1.33, 0.14, 21.04], [-2.15, 2.03, 21.46], [-3.19, 3.95, 21.59], [-3.82, 1.15, 22.07], [-2.3, 5.37, 22.26], [-5.77, 4.75, 22.39], [-1.16, 2.12, 23.46], [-4.56, 1.42, 23.58], [-3.05, 5.7, 23.77], [-3.75, 2.88, 24.31], [-4.77, 4.74, 24.15], [-4.62, 0.08, 24.65], [-2.07, 2.68, 24.96], [-1.38, 4.21, 25.33], [-2.18, 6.1, 25.57], [-2.1, 1.44, 26.15], [-6.72, 6.32, 6.89], [-6.56, 1.53, 7.54], [-7.31, 3.43, 7.52], [-6.63, 4.98, 7.91], [-8.28, 1.02, 8.25], [-8.94, 2.86, 8.67], [-10.05, 4.7, 8.49], [-5.54, 1.97, 9.18], [-9.21, 6.11, 9.27], [-7.52, 5.46, 9.47], [-7.99, 2.82, 10.49], [-6.3, 2.24, 10.68], [-9.93, 6.4, 10.8], [-10.58, 3.66, 11.36], [-6.48, 5.56, 11.43], [-6.4, 0.99, 11.88], [-8.89, 3.4, 11.93], [-8.14, 4.87, 12.34], [-8.17, 0.2, 12.64], [-8.98, 2.1, 13.07], [-10.79, 5.88, 13.39], [-5.59, 1.31, 13.82], [-6.48, 3.11, 14.12], [-10.88, 4.58, 14.55], [-7.35, 0.52, 14.56], [-8.17, 2.4, 14.97], [-9.18, 4.31, 15.11], [-9.85, 1.5, 15.63], [-8.31, 5.74, 15.78], [-6.61, 5.17, 16.02], [-7.15, 2.42, 16.88], [-5.45, 1.85, 17.12], [-9.06, 6.09, 17.28], [-9.73, 3.29, 17.8], [-10.74, 5.2, 17.94], [-5.54, 0.62, 18.35], [-8.02, 3.01, 18.36], [-7.27, 4.49, 18.79], [-8.17, 6.28, 19.09], [-8.12, 1.72, 19.52], [-9.92, 5.5, 19.84], [-9.87, 0.93, 20.27], [-5.62, 2.72, 20.51], [-10.02, 4.2, 20.99], [-6.49, 0.13, 21.0], [-7.3, 2.02, 21.44], [-8.33, 3.92, 21.54], [-9.01, 1.17, 22.13], [-7.46, 5.35, 22.2], [-10.89, 4.79, 22.47], [-6.25, 2.04, 23.3], [-9.75, 1.53, 23.63], [-8.18, 5.64, 23.71], [-8.83, 2.87, 24.4], [-9.94, 4.88, 24.36], [-9.86, 0.29, 24.85], [-7.09, 2.56, 24.82], [-6.27, 4.0, 25.25], [-7.13, 5.82, 25.5], [-7.03, 1.18, 25.84], [-4.51, 4.13, 46.87], [-6.4, 6.24, 46.29], [-4.58, 2.1, 45.64], [-5.09, 5.3, 45.79], [-8.65, 3.61, 45.35], [-3.12, 0.1, 45.29], [-2.19, 2.68, 44.97], [-6.78, 1.54, 44.8], [-5.61, 4.29, 44.5], [-0.75, 5.21, 44.48], [-8.44, 5.69, 44.23], [-8.11, 2.46, 44.25], [-1.68, 3.9, 43.88], [-1.34, 0.64, 43.64], [-9.2, 1.18, 43.88], [-4.39, 2.16, 43.27], [-2.98, 4.74, 43.18], [-7.76, 3.39, 42.84], [-6.62, 6.22, 42.57], [-0.85, 2.96, 42.71], [-4.71, 1.02, 42.07], [-5.24, 4.23, 42.09], [-9.4, 5.35, 42.01], [-3.21, 0.29, 41.7], [-0.37, 0.58, 41.29], [-5.34, 2.05, 40.89], [-9.53, 3.11, 40.88], [-10.08, 6.3, 40.79], [-3.51, 4.38, 40.3], [-8.2, 1.13, 40.26], [-7.12, 3.87, 40.12], [-1.45, 2.52, 39.81], [-10.48, 5.16, 39.59], [-5.68, 6.17, 39.46], [-2.25, 0.17, 39.32], [-2.74, 3.37, 39.14], [-6.67, 4.92, 38.85], [-6.3, 1.66, 38.67], [-3.73, 2.12, 38.54], [-9.23, 3.12, 38.4], [-7.96, 5.77, 38.18], [-2.3, 4.42, 37.86], [-0.35, 0.7, 37.73], [-5.9, 3.91, 37.69], [-9.62, 1.99, 37.19], [-10.18, 5.18, 37.11], [-4.07, 6.25, 37.06], [-8.15, 1.29, 36.72], [-5.31, 1.47, 36.31], [-10.27, 2.98, 35.98], [-4.16, 4.04, 35.92], [-3.84, 0.77, 35.83], [-8.42, 5.31, 35.34], [-2.83, 2.06, 35.3], [-1.75, 4.8, 35.16], [-6.37, 3.45, 34.86], [-5.11, 6.09, 34.63], [-9.73, 0.64, 34.5], [-7.17, 1.11, 34.36], [-7.66, 4.3, 34.19], [-1.3, 5.86, 33.89], [-0.93, 2.59, 33.71], [-8.65, 3.05, 33.58], [-3.86, 4.06, 33.44], [-1.72, 0.24, 33.22], [-7.22, 5.35, 32.91], [-5.27, 1.63, 32.77], [-10.82, 4.84, 32.74], [-4.22, 2.87, 32.25], [-4.76, 6.08, 32.11], [-8.13, 0.76, 32.04], [-2.84, 2.05, 31.72], [-10.23, 2.6, 31.49], [-4.84, 3.82, 31.0], [-9.18, 5.01, 31.05], [-8.88, 1.81, 30.9], [-3.25, 6.21, 29.95], [-7.87, 3.12, 30.4], [-6.35, 5.72, 30.17], [-1.27, 4.21, 29.72], [-9.54, 0.78, 29.72], [-4.32, 1.54, 28.86], [-1.96, 1.93, 28.79], [-2.4, 5.14, 28.91], [-5.49, 0.28, 28.8], [-5.87, 3.53, 28.84], [-3.41, 3.96, 28.21], [-9.12, 5.12, 28.72], [-6.9, 1.17, 28.84], [-1.74, 6.15, 27.65], [-10.33, 2.75, 27.56], [-6.27, 5.66, 27.49], [-9.16, 4.0, 27.46], [-8.81, 0.76, 27.35], [-7.76, 3.1, 27.42], [-9.06, 5.1, 26.14]], "relaxed_positions_A": [[-1.58, 6.32, 6.89], [-1.41, 1.53, 7.54], [-2.16, 3.43, 7.52], [-1.49, 4.98, 7.91], [-3.13, 1.02, 8.25], [-3.79, 2.86, 8.67], [-4.91, 4.7, 8.49], [-0.39, 1.97, 9.18], [-4.07, 6.11, 9.27], [-2.38, 5.46, 9.47], [-2.85, 2.82, 10.49], [-1.16, 2.24, 10.68], [-4.78, 6.4, 10.8], [-5.44, 3.66, 11.36], [-1.33, 5.56, 11.43], [-1.26, 0.99, 11.88], [-3.75, 3.4, 11.93], [-3.0, 4.87, 12.34], [-3.02, 0.2, 12.64], [-3.84, 2.1, 13.07], [-5.64, 5.88, 13.39], [-0.45, 1.31, 13.82], [-1.34, 3.11, 14.12], [-5.73, 4.58, 14.55], [-2.2, 0.52, 14.56], [-3.02, 2.4, 14.97], [-4.03, 4.31, 15.11], [-4.7, 1.5, 15.63], [-3.16, 5.74, 15.78], [-1.46, 5.17, 16.02], [-2.01, 2.42, 16.88], [-0.31, 1.85, 17.12], [-3.91, 6.09, 17.28], [-4.58, 3.29, 17.8], [-5.59, 5.2, 17.94], [-0.4, 0.62, 18.35], [-2.88, 3.01, 18.36], [-2.13, 4.49, 18.79], [-3.02, 6.28, 19.09], [-2.97, 1.72, 19.52], [-4.77, 5.5, 19.84], [-4.73, 0.93, 20.27], [-0.49, 2.74, 20.57], [-4.87, 4.18, 20.95], [-1.34, 0.14, 21.04], [-2.15, 2.03, 21.46], [-3.19, 3.95, 21.59], [-3.82, 1.15, 22.07], [-2.3, 5.37, 22.26], [-5.77, 4.75, 22.39], [-1.16, 2.13, 23.46], [-4.56, 1.42, 23.59], [-3.05, 5.7, 23.77], [-3.76, 2.88, 24.32], [-4.77, 4.74, 24.16], [-4.62, 0.08, 24.65], [-2.07, 2.69, 24.97], [-1.39, 4.22, 25.34], [-2.18, 6.11, 25.58], [-2.1, 1.45, 26.15], [-6.72, 6.32, 6.89], [-6.56, 1.53, 7.54], [-7.31, 3.43, 7.52], [-6.63, 4.98, 7.91], [-8.28, 1.02, 8.25], [-8.94, 2.86, 8.67], [-10.05, 4.7, 8.49], [-5.54, 1.97, 9.18], [-9.21, 6.11, 9.27], [-7.52, 5.46, 9.47], [-7.99, 2.82, 10.49], [-6.3, 2.24, 10.68], [-9.93, 6.4, 10.8], [-10.58, 3.66, 11.36], [-6.48, 5.56, 11.43], [-6.4, 0.99, 11.88], [-8.89, 3.4, 11.93], [-8.14, 4.87, 12.34], [-8.17, 0.2, 12.64], [-8.98, 2.1, 13.07], [-10.79, 5.88, 13.39], [-5.59, 1.31, 13.82], [-6.48, 3.11, 14.12], [-10.88, 4.58, 14.55], [-7.35, 0.52, 14.56], [-8.17, 2.4, 14.97], [-9.18, 4.31, 15.11], [-9.85, 1.5, 15.63], [-8.31, 5.74, 15.78], [-6.61, 5.17, 16.02], [-7.15, 2.42, 16.88], [-5.45, 1.85, 17.12], [-9.06, 6.09, 17.28], [-9.73, 3.29, 17.8], [-10.74, 5.2, 17.94], [-5.54, 0.62, 18.35], [-8.02, 3.01, 18.36], [-7.27, 4.49, 18.79], [-8.17, 6.28, 19.09], [-8.12, 1.72, 19.52], [-9.92, 5.5, 19.84], [-9.87, 0.93, 20.27], [-5.62, 2.72, 20.51], [-10.02, 4.2, 21.0], [-6.5, 0.13, 21.0], [-7.3, 2.01, 21.44], [-8.33, 3.92, 21.54], [-9.02, 1.17, 22.13], [-7.46, 5.35, 22.21], [-10.89, 4.8, 22.47], [-6.25, 2.04, 23.3], [-9.76, 1.53, 23.63], [-8.17, 5.64, 23.72], [-8.83, 2.87, 24.4], [-9.94, 4.89, 24.36], [-9.86, 0.29, 24.85], [-7.08, 2.56, 24.83], [-6.26, 4.0, 25.25], [-7.13, 5.82, 25.51], [-7.02, 1.18, 25.84], [-4.5, 4.12, 46.89], [-6.39, 6.23, 46.3], [-4.57, 2.08, 45.65], [-5.08, 5.29, 45.8], [-8.64, 3.59, 45.36], [-3.1, 0.08, 45.3], [-2.18, 2.67, 44.98], [-6.77, 1.53, 44.81], [-5.6, 4.28, 44.51], [-0.74, 5.2, 44.49], [-8.43, 5.68, 44.24], [-8.1, 2.45, 44.26], [-1.67, 3.89, 43.89], [-1.33, 0.63, 43.65], [-9.19, 1.17, 43.89], [-4.38, 2.15, 43.29], [-2.97, 4.72, 43.19], [-7.75, 3.38, 42.85], [-6.61, 6.21, 42.58], [-0.84, 2.95, 42.72], [-4.7, 1.01, 42.08], [-5.23, 4.22, 42.1], [-9.38, 5.34, 42.02], [-3.2, 0.28, 41.71], [-0.35, 0.57, 41.3], [-5.33, 2.04, 40.9], [-9.52, 3.1, 40.89], [-10.07, 6.28, 40.8], [-3.49, 4.36, 40.31], [-8.19, 1.12, 40.27], [-7.11, 3.86, 40.13], [-1.44, 2.51, 39.82], [-10.47, 5.15, 39.6], [-5.67, 6.16, 39.47], [-2.24, 0.16, 39.33], [-2.73, 3.36, 39.16], [-6.66, 4.91, 38.86], [-6.29, 1.64, 38.68], [-3.72, 2.11, 38.55], [-9.22, 3.11, 38.41], [-7.95, 5.76, 38.19], [-2.29, 4.41, 37.88], [-0.34, 0.69, 37.74], [-5.89, 3.9, 37.7], [-9.61, 1.98, 37.21], [-10.17, 5.16, 37.12], [-4.06, 6.24, 37.07], [-8.13, 1.28, 36.73], [-5.3, 1.46, 36.32], [-10.26, 2.96, 35.99], [-4.14, 4.03, 35.94], [-3.83, 0.76, 35.84], [-8.41, 5.3, 35.35], [-2.81, 2.05, 35.31], [-1.74, 4.79, 35.17], [-6.36, 3.44, 34.87], [-5.1, 6.08, 34.64], [-9.72, 0.63, 34.51], [-7.16, 1.09, 34.37], [-7.65, 4.29, 34.2], [-1.29, 5.84, 33.9], [-0.92, 2.58, 33.72], [-8.64, 3.04, 33.59], [-3.85, 4.04, 33.45], [-1.71, 0.23, 33.23], [-7.2, 5.34, 32.92], [-5.26, 1.62, 32.78], [-10.81, 4.83, 32.75], [-4.21, 2.86, 32.26], [-4.75, 6.07, 32.13], [-8.13, 0.75, 32.05], [-2.83, 2.05, 31.71], [-10.22, 2.6, 31.5], [-4.84, 3.81, 31.0], [-9.17, 5.02, 31.06], [-8.86, 1.81, 30.91], [-3.23, 6.22, 29.96], [-7.86, 3.13, 30.4], [-6.35, 5.73, 30.18], [-1.26, 4.2, 29.72], [-9.52, 0.78, 29.73], [-4.32, 1.54, 28.85], [-1.95, 1.94, 28.82], [-2.4, 5.14, 28.92], [-5.49, 0.28, 28.8], [-5.87, 3.53, 28.85], [-3.43, 3.98, 28.21], [-9.12, 5.11, 28.71], [-6.9, 1.18, 28.84], [-1.73, 6.16, 27.66], [-10.33, 2.73, 27.54], [-6.26, 5.66, 27.5], [-9.18, 3.99, 27.45], [-8.81, 0.76, 27.35], [-7.77, 3.11, 27.4], [-9.07, 5.11, 26.14]], "largest_force_eV_per_A": 0.06}, "run_times": ["structure search with the learned potential PET-MAD and D3 (216 atoms): 687 s on 16 vCPUs (AMD EPYC).", "r²SCAN+rVV10 potentials and edges of a bulk crystal in our DFT code, 2 runs (20 to 24 atoms): 7 to 20 s each on 16 vCPUs (AMD EPYC).", "HSE06 band edges of a bulk crystal in our DFT code (20 atoms): 10 s on 16 vCPUs (AMD EPYC).", "HSE06 band edges of a bulk crystal in our DFT code (24 atoms): 9 s on 60 vCPUs (AMD EPYC).", "r²SCAN+rVV10 relaxation of a slab in our DFT code, 3 runs (96 to 216 atoms): 168 to 784 s each on 16 vCPUs (Intel Xeon).", "r²SCAN+rVV10 single point of a slab in our DFT code, 3 runs (96 to 216 atoms): 63 to 288 s each on 16 vCPUs (Intel Xeon)."]}